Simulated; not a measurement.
{"material": "Ibam Ba₂ZnBi₂(110) on Imma MgB₇(011)", "family": "junctions of semiconductors and insulators", "design": {"substrate": "MgB7", "film": "Ba2ZnBi2", "fit": 1}, "method": "One abrupt interface between two stoichiometric slabs in vacuum, at 0 K, with the film strained to the substrate. Indices are on the axes of each space group's standard setting. Each crystal was relaxed beforehand in r²SCAN+rVV10 in VASP. The learned potential PET-MAD ranked its faces and endings, and with D3 chose the arrangement, and but for magnetic metals and some other magnets set the film's thinning and inner displacements and each slab's far face, which DFT holds as they are. r²SCAN+rVV10 in our DFT code (PAW, 480 eV, dipole correction) relaxed up to 6 Å on each side of the interface, and the same atoms of each slab alone, for up to three pairs of endings. The values are those of the pair with the highest work of separation less the cost of its two cuts, which is the potential's less what the bare slabs gain in DFT. Band edges are those of the unstrained bulk crystals in HSE06, plus any spin–orbit shift from r²SCAN in VASP, lined up by the atoms' potentials in each slab's middle, and followed to the interface along any field there.", "check_against_measurements": {"summary": "The valence offsets were compared with published measurements on 103 pairs, whatever face was measured, and the conduction offsets on 40, many of them derived from measured gaps. They were 0.91 and 0.93 eV off (root mean square). Half of the valence offsets were within 0.38 eV, but 19 missed by over 1 eV, and the worst by 3.9 eV. Sorted afterwards, those with a face that is said to be made neutral by a partly filled plane, or with a warning of a field, did no better than predicting no change, and those with a gap of over 6 eV were about 1.2 eV off. The work and the dipole are unchecked. About a fifth of the library was added after this comparison: most of its magnets, ordered alloys and semimetals, every crystal of over 24 atoms, and those with Pr, Nd or a noble gas.", "properties": {"valence offset": {"bar": "missed, with a mean error in a change of 0.92 eV, against a bar of 0.35 and 1.76 for predicting no change", "least_change_taken_as_resolved": "0.95 eV"}, "conduction offset": {"bar": "missed, with a mean error in a change of 0.70 eV, against a bar of 0.35 and 1.42 for predicting no change", "least_change_taken_as_resolved": "0.95 eV"}}}, "known_limit": "Our DFT code often warns that a k-mesh, which is shifted off Γ, lacks the crystal's symmetry. For 107 bulk crystals with that warning, the HSE06 gaps were within 0.1 eV of VASP's. Its effect on the slabs is untested.", "warnings": ["Spin–orbit coupling may close or invert Ba₂ZnBi₂'s gap, which these edges don't allow for, so they may be out by a few tenths of an eV.", "Only those faces of MgB₇ that have small cells were tried, so it may have one of lower energy.", "Nothing tests how far the two crystals would react in time, or whether this interface could be grown. Other faces, endings or oxygen contents can give very different values."], "caution": "Some of these results are doubtful; see the notes after them.", "substrate": {"formula": "MgB7", "space_group": "Imma", "lattice_lengths_A": [5.954, 10.416, 8.092], "face": "(011)", "cells_in_the_ending": 1, "outer_planes_before_relaxing": "MgB₅, B₄ at 1.1 Å, B at 1.3 Å, B at 2.0 Å", "on_the_relaxed_bare_face": "each element's outermost atom lies at a depth of 0.0 Å for B and 0.2 Å for Mg", "hse06_gap_eV": 2.15, "r2scan_rvv10_gap_without_spin_orbit_coupling_eV": 1.67, "spin_orbit_coupling_included": false, "bare_ionisation_energy_eV": 5.93, "bare_electron_affinity_eV": 3.77}, "film": {"formula": "Ba2ZnBi2", "space_group": "Ibam", "lattice_lengths_A": [7.304, 14.387, 7.094], "face": "(110)", "cells_in_the_ending": 1, "outer_planes_before_relaxing": "Ba, Bi at 0.7 Å, Ba at 1.8 Å, Bi at 2.2 Å", "on_the_relaxed_bare_face": "each element's outermost atom lies at a depth of 0.0 Å for Ba, 0.5 Å for Bi and 2.6 Å for Zn", "note": "The lattice lengths are the unstrained crystal's, and the bare levels the strained film's.", "hse06_gap_eV": 0.03, "r2scan_rvv10_gap_without_spin_orbit_coupling_eV": 0.37, "spin_orbit_coupling_included": true, "bare_ionisation_energy_eV": 2.22, "bare_electron_affinity_eV": 2.19}, "fit": "2 cells of Ba₂ZnBi₂(110) on 3 of MgB₇(011), with [001] along [1-11], in 117.8 Å² and 368 atoms; the film is strained by +2.1% and +0.8% in the plane and −0.9% along its normal", "values": {"valence_offset_eV": 1.03, "conduction_offset_eV": -1.09, "work_of_separation_J_per_m2": 1.37, "shortest_distance_across_A": 2.47, "interface_dipole_eV": -2.67, "alignment": "straddling (type I), with the lower conduction edge in Ba₂ZnBi₂ and the higher valence edge in Ba₂ZnBi₂"}, "standard_errors": {}, "definitions": {"valence_offset_eV": "The film's valence edge less the substrate's.", "conduction_offset_eV": "The film's conduction edge less the substrate's.", "work_of_separation_J_per_m2": "The energy to part the interface into two relaxed slabs, with the film still strained.", "shortest_distance_across_A": "The shortest distance between an atom of the substrate and one of the film.", "interface_dipole_eV": "How far joining raises the film's levels against the substrate's, from where a common vacuum level puts them."}, "search": ["the learned potential PET-MAD, with D3's dispersion, relaxed 32 placings, and has a work of separation of 1.38 J/m² for this one", "MgB₇ ends, before relaxing and in one cell of its face, in MgB₅, B₄ at 1.1 Å, B at 1.3 Å, B at 2.0 Å", "Ba₂ZnBi₂ ends, before relaxing and in one cell of its face, in Ba, Bi at 0.7 Å, Ba at 1.8 Å, Bi at 2.2 Å"], "other_endings": [], "bonding": "shortest distance across 2.47 Å (Bi–B, the film's atom first); contacts within 1.17 times their covalent radii and 0.7 Å of both atoms' shortest: Bi–B 3.4 per nm² at 2.47–2.63 Å, Ba–B 14.4 per nm² at 2.73–3.44 Å, Bi–Mg 1.7 per nm² at 2.97–3.22 Å", "structure": {"cell_A": [[-2.977, 6.595, 0.0], [-14.886, -6.595, 0.0], [0.0, 0.0, 57.6]], "symbols": "B B Mg B B B B B B B B B B B B Mg Mg B B B B B B B B B B B B Mg B B B B Mg B B B B B B B B B B B B Mg Mg B B B B B B B B B B B B Mg B B B B Mg B B B B B B B B B B B B Mg Mg B B B B B B B B B B B B Mg B B B B Mg B B B B B B B B B B B B Mg Mg B B B B B B B B B B B B Mg B B B B Mg B B B B B B B B B B B B Mg Mg B B B B B B B B B B B B Mg B B B B Mg B B B B B B B B B B B B Mg Mg B B B B B B B B B B B B Mg B B B B Mg B B B B B B B B B B B B Mg Mg B B B B B B B B B B B B Mg B B B B Mg B B B B B B B B B B B B Mg Mg B B B B B B B B B B B B Mg B B B B Mg B B B B B B B B B B B B Mg Mg B B B B B B B B B B B B Mg B B Ba Bi Ba Bi Zn Zn Bi Ba Bi Ba Ba Bi Ba Bi Zn Zn Bi Ba Bi Ba Ba Bi Ba Bi Zn Zn Bi Ba Bi Ba Ba Bi Ba Bi Zn Zn Bi Ba Bi Ba Ba Bi Ba Bi Zn Zn Bi Ba Bi Ba Ba Bi Ba Bi Zn Zn Bi Ba Bi Ba Ba Bi Ba Bi Zn Zn Bi Ba Bi Ba Ba Bi Ba Bi Zn Zn Bi Ba Bi Ba", "substrate_atoms": 288, "positions_from_the_learned_potential_A": [[-8.08, 2.18, 6.86], [-9.78, 2.18, 6.87], [-5.93, -2.18, 7.01], [-10.31, 0.4, 6.91], [-7.55, 0.41, 6.91], [-2.98, -0.61, 7.15], [-5.95, 0.29, 7.44], [-8.93, 1.0, 7.79], [-5.04, 2.99, 7.84], [-6.86, 2.99, 7.84], [-5.95, 4.53, 8.08], [-5.96, 1.72, 8.66], [-4.5, 4.09, 9.12], [-7.4, 4.1, 9.12], [-5.95, -1.73, 9.25], [-4.49, -0.09, 9.21], [-1.47, -0.09, 9.21], [-8.93, 1.47, 9.55], [-7.42, 2.37, 9.51], [-10.44, 2.37, 9.51], [-5.95, 4.81, 9.93], [-5.95, 1.98, 10.5], [-6.87, 3.52, 10.77], [-5.03, 3.52, 10.77], [-5.95, -1.04, 10.85], [-2.98, -0.21, 10.81], [-5.95, 0.64, 11.59], [-4.48, -0.43, 11.71], [-1.47, -0.43, 11.71], [-8.93, 1.88, 11.76], [-6.88, -2.19, 11.86], [-5.03, -2.19, 11.86], [-10.98, 0.48, 13.13], [-6.88, 0.48, 13.13], [-5.95, 3.01, 13.23], [-4.45, 5.32, 13.28], [-4.48, -1.27, 13.28], [-5.95, -2.34, 13.4], [-5.95, 5.15, 14.14], [-5.95, -0.66, 14.15], [-8.0, 1.35, 14.24], [-9.86, 1.35, 14.24], [-8.93, 2.88, 14.47], [-8.93, 0.07, 15.09], [-7.46, 2.5, 15.48], [-10.4, 2.5, 15.48], [-5.95, 3.37, 15.52], [-4.47, 4.93, 15.69], [-4.47, -1.67, 15.69], [-5.95, -0.11, 15.86], [-10.4, 0.77, 15.9], [-7.46, 0.77, 15.9], [-8.93, 3.19, 16.29], [-8.93, 0.38, 16.91], [-9.86, 1.92, 17.14], [-8.0, 1.92, 17.14], [-5.95, 3.92, 17.23], [-5.95, -1.89, 17.24], [-2.98, -0.99, 17.98], [-4.48, 4.53, 18.1], [-7.43, 4.53, 18.1], [-5.95, 0.25, 18.15], [-6.88, 2.78, 18.25], [-5.03, 2.78, 18.25], [-5.03, 5.45, 19.52], [-3.9, -1.15, 19.52], [-8.93, 1.38, 19.62], [-7.43, 3.69, 19.67], [-4.48, 3.69, 19.67], [-5.95, 2.62, 19.79], [-8.93, 3.48, 20.55], [-5.95, 4.31, 20.54], [-5.03, -0.26, 20.62], [-0.93, -0.28, 20.61], [-5.95, 1.28, 20.87], [-5.95, -1.54, 21.46], [-10.44, 0.89, 21.85], [-7.43, 0.89, 21.85], [-8.94, 1.8, 21.83], [-7.43, 3.35, 22.14], [-7.46, -3.23, 22.13], [-5.96, 4.93, 22.23], [-4.43, 5.74, 22.27], [-4.5, -0.84, 22.29], [-5.96, 1.56, 22.7], [-5.96, -1.25, 23.3], [-6.89, 0.28, 23.47], [-11.03, 0.31, 23.49], [-8.97, 2.3, 23.55], [-5.98, 3.03, 23.82], [-8.94, 3.88, 24.23], [-7.56, 2.77, 24.49], [-10.37, 2.8, 24.51], [-5.58, 5.33, 24.5], [-9.83, 1.09, 24.48], [-8.15, 1.07, 24.41], [-2.13, 2.18, 6.86], [-3.83, 2.18, 6.87], [-2.95, 4.42, 7.01], [-4.35, 0.4, 6.91], [-1.6, 0.41, 6.91], [-14.89, -0.61, 7.15], [-14.89, -6.31, 7.44], [-2.98, 1.0, 7.79], [-13.98, -3.61, 7.84], [-15.8, -3.61, 7.84], [-14.88, -2.07, 8.08], [-14.89, -4.88, 8.66], [-13.43, -2.5, 9.12], [-16.33, -2.5, 9.12], [-2.98, 4.87, 9.25], [-16.4, -0.09, 9.21], [-13.37, -0.09, 9.21], [-2.98, 1.47, 9.55], [-1.47, 2.37, 9.51], [-4.49, 2.37, 9.51], [-14.89, -1.79, 9.93], [-14.89, -4.62, 10.5], [-15.8, -3.07, 10.77], [-13.97, -3.07, 10.77], [-2.98, 5.56, 10.85], [-14.89, -0.21, 10.81], [-14.89, -5.96, 11.59], [-16.39, -0.43, 11.71], [-13.38, -0.43, 11.71], [-2.98, 1.88, 11.76], [-3.9, 4.41, 11.86], [-2.05, 4.41, 11.86], [-5.03, 0.48, 13.13], [-0.93, 0.48, 13.13], [-14.89, -3.58, 13.23], [-13.38, -1.27, 13.28], [-16.39, -1.27, 13.28], [-2.98, 4.25, 13.4], [-14.89, -1.45, 14.14], [-2.98, 5.94, 14.15], [-2.05, 1.35, 14.24], [-3.9, 1.35, 14.24], [-2.98, 2.88, 14.47], [-2.98, 0.07, 15.09], [-1.51, 2.5, 15.48], [-4.45, 2.5, 15.48], [-14.89, -3.23, 15.52], [-13.4, -1.67, 15.69], [-16.37, -1.67, 15.69], [-2.98, 6.49, 15.86], [-4.45, 0.77, 15.9], [-1.51, 0.77, 15.9], [-2.98, 3.19, 16.29], [-2.98, 0.38, 16.91], [-3.9, 1.92, 17.14], [-2.05, 1.92, 17.14], [-14.89, -2.68, 17.23], [-2.98, 4.71, 17.24], [-14.89, -0.99, 17.98], [-13.42, -2.06, 18.1], [-16.36, -2.06, 18.1], [-14.89, -6.35, 18.15], [-15.81, -3.82, 18.25], [-13.96, -3.82, 18.25], [-13.96, -1.15, 19.52], [-15.81, -1.15, 19.52], [-2.98, 1.38, 19.62], [-16.36, -2.9, 19.67], [-13.42, -2.9, 19.67], [-14.89, -3.97, 19.79], [-2.98, 3.47, 20.56], [-14.89, -2.29, 20.54], [-16.95, -0.28, 20.61], [-12.83, -0.27, 20.6], [-14.89, -5.34, 20.85], [-2.98, 5.03, 21.46], [-4.49, 0.89, 21.89], [-1.47, 0.88, 21.86], [-2.97, 1.79, 21.86], [-16.38, -3.25, 22.17], [-4.49, 3.33, 22.15], [-14.89, -1.68, 22.24], [-13.38, -0.83, 22.24], [-16.41, -0.87, 22.27], [-14.89, -5.05, 22.66], [-2.97, 5.34, 23.33], [-0.91, 0.29, 23.5], [-5.04, 0.29, 23.52], [-2.99, 2.31, 23.62], [-14.88, -3.58, 23.73], [-3.06, 3.91, 24.35], [-1.54, 2.79, 24.53], [-4.4, 2.85, 24.55], [-14.22, -1.33, 24.51], [-3.85, 1.12, 24.57], [-2.14, 1.11, 24.53], [-11.06, -4.42, 6.86], [-12.76, -4.42, 6.87], [-11.89, -2.18, 7.01], [-16.26, 0.4, 6.91], [-13.51, 0.41, 6.91], [-8.93, -0.61, 7.15], [-11.91, 0.29, 7.44], [-14.89, 1.0, 7.79], [-11.0, 2.99, 7.84], [-9.84, -3.61, 7.84], [-8.93, -2.07, 8.08], [-11.91, 1.72, 8.66], [-7.48, -2.5, 9.12], [-10.38, -2.5, 9.12], [-11.91, -1.73, 9.25], [-10.45, -0.09, 9.21], [-7.42, -0.09, 9.21], [-11.91, -5.12, 9.55], [-10.4, -4.23, 9.51], [-13.42, -4.23, 9.51], [-8.93, -1.79, 9.93], [-11.91, 1.98, 10.5], [-9.85, -3.07, 10.77], [-8.01, -3.07, 10.77], [-11.91, -1.04, 10.85], [-8.93, -0.21, 10.81], [-11.91, 0.64, 11.59], [-10.44, -0.43, 11.71], [-7.43, -0.43, 11.71], [-11.91, -4.72, 11.76], [-12.84, -2.19, 11.86], [-10.98, -2.19, 11.86], [-13.96, -6.11, 13.13], [-12.84, 0.48, 13.13], [-8.93, -3.58, 13.23], [-7.43, -1.27, 13.28], [-10.44, -1.27, 13.28], [-11.91, -2.34, 13.4], [-8.93, -1.45, 14.14], [-11.91, -0.66, 14.15], [-13.96, 1.35, 14.24], [-12.84, -5.25, 14.24], [-11.91, -3.72, 14.47], [-14.89, 0.07, 15.09], [-10.44, -4.1, 15.48], [-13.38, -4.1, 15.48], [-8.93, -3.23, 15.52], [-7.44, -1.67, 15.69], [-10.42, -1.67, 15.69], [-11.91, -0.11, 15.86], [-13.38, -5.83, 15.9], [-13.42, 0.77, 15.9], [-11.91, -3.41, 16.29], [-14.89, 0.38, 16.91], [-12.84, -4.68, 17.14], [-10.98, -4.68, 17.14], [-8.93, -2.68, 17.23], [-11.91, -1.89, 17.24], [-8.93, -0.99, 17.98], [-7.46, -2.06, 18.1], [-10.4, -2.06, 18.1], [-11.91, 0.25, 18.15], [-9.86, -3.82, 18.25], [-10.98, 2.78, 18.25], [-8.0, -1.15, 19.52], [-9.86, -1.15, 19.52], [-11.91, -5.21, 19.62], [-10.4, -2.9, 19.67], [-7.46, -2.9, 19.67], [-11.91, 2.62, 19.79], [-11.91, -3.12, 20.53], [-8.93, -2.28, 20.54], [-10.99, -0.27, 20.6], [-6.87, -0.27, 20.61], [-11.91, 1.27, 20.86], [-11.91, -1.55, 21.45], [-13.42, -5.73, 21.84], [-13.38, 0.9, 21.84], [-11.91, -4.8, 21.79], [-10.39, -3.26, 22.09], [-13.43, -3.28, 22.08], [-8.93, -1.67, 22.28], [-7.42, -0.85, 22.26], [-10.45, -0.84, 22.25], [-11.91, 1.58, 22.68], [-11.92, -1.23, 23.29], [-12.82, 0.32, 23.49], [-16.92, 0.28, 23.48], [-11.88, -4.27, 23.48], [-8.95, -3.5, 23.78], [-11.93, -2.7, 24.27], [-10.54, -3.72, 24.41], [-13.28, -3.74, 24.38], [-9.8, -1.39, 24.63], [-12.71, -5.46, 24.38], [-14.01, 1.16, 24.48], [-6.25, -2.7, 50.74], [-7.73, 0.6, 50.29], [-4.69, 1.97, 49.06], [-3.71, -1.56, 48.8], [-6.39, -0.72, 48.13], [-7.83, 2.47, 48.13], [-1.63, 3.29, 47.57], [-0.69, -0.25, 47.24], [-6.45, 1.18, 46.04], [-4.92, -2.1, 45.39], [-3.43, 2.49, 44.48], [-1.91, -0.8, 43.79], [-7.68, 0.63, 42.71], [-6.74, -2.89, 42.32], [-3.47, 4.46, 41.7], [-1.97, 1.16, 41.71], [-4.65, 1.92, 41.09], [-3.71, -1.6, 40.7], [-0.56, -0.16, 39.62], [-2.02, 3.14, 38.93], [-6.48, 1.14, 38.02], [-4.96, -2.16, 37.34], [-1.8, -0.72, 36.25], [-3.84, 2.36, 35.87], [-6.52, 3.11, 35.25], [-5.02, -0.19, 35.26], [-7.71, 0.57, 34.64], [-6.76, -2.96, 34.25], [-3.61, -1.51, 33.16], [-5.07, 1.79, 32.48], [-0.6, -0.22, 31.57], [-2.11, 3.28, 30.9], [-7.84, 4.32, 29.91], [-6.75, 0.83, 29.59], [-9.34, 1.26, 28.54], [-8.08, -1.64, 28.72], [-2.14, -0.66, 28.27], [-3.84, 2.56, 27.6], [-9.05, 3.42, 26.61], [-6.28, 0.29, 26.23], [-15.18, -2.7, 50.74], [-13.69, -5.99, 50.29], [-10.64, -4.63, 49.06], [-12.65, -1.56, 48.8], [-15.32, -0.72, 48.13], [-13.79, -4.12, 48.13], [-7.58, -3.3, 47.57], [-9.62, -0.25, 47.24], [-12.4, -5.42, 46.04], [-13.85, -2.1, 45.39], [-9.38, -4.11, 44.48], [-10.85, -0.8, 43.79], [-13.64, -5.96, 42.71], [-15.67, -2.89, 42.32], [-9.43, -2.13, 41.7], [-10.9, 1.16, 41.71], [-10.61, -4.68, 41.09], [-12.64, -1.6, 40.7], [-9.49, -0.16, 39.62], [-7.97, -3.46, 38.93], [-12.43, -5.46, 38.02], [-13.9, -2.16, 37.34], [-10.74, -0.72, 36.25], [-9.79, -4.24, 35.87], [-12.48, -3.48, 35.25], [-13.95, -0.19, 35.26], [-13.66, -6.03, 34.64], [-15.69, -2.96, 34.25], [-12.54, -1.51, 33.16], [-11.02, -4.81, 32.48], [-9.53, -0.22, 31.57], [-10.98, 2.84, 30.55], [-13.75, -1.95, 29.62], [-12.91, -5.48, 29.39], [-15.68, -4.75, 29.02], [-17.24, -1.34, 28.81], [-10.53, -1.05, 27.68], [-12.5, 1.97, 26.98], [-15.89, -2.5, 26.62], [-14.59, -5.83, 26.25]], "relaxed_positions_A": [[-8.08, 2.18, 6.86], [-9.78, 2.18, 6.87], [-5.93, -2.18, 7.01], [-10.31, 0.4, 6.91], [-7.55, 0.41, 6.91], [-2.98, -0.61, 7.15], [-5.95, 0.29, 7.44], [-8.93, 1.0, 7.79], [-5.04, 2.99, 7.84], [-6.86, 2.99, 7.84], [-5.95, 4.53, 8.08], [-5.96, 1.72, 8.66], [-4.5, 4.09, 9.12], [-7.4, 4.1, 9.12], [-5.95, -1.73, 9.25], [-4.49, -0.09, 9.21], [-1.47, -0.09, 9.21], [-8.93, 1.47, 9.55], [-7.42, 2.37, 9.51], [-10.44, 2.37, 9.51], [-5.95, 4.81, 9.93], [-5.95, 1.98, 10.5], [-6.87, 3.52, 10.77], [-5.03, 3.52, 10.77], [-5.95, -1.04, 10.85], [-2.98, -0.21, 10.81], [-5.95, 0.64, 11.59], [-4.48, -0.43, 11.71], [-1.47, -0.43, 11.71], [-8.93, 1.88, 11.76], [-6.88, -2.19, 11.86], [-5.03, -2.19, 11.86], [-10.98, 0.48, 13.13], [-6.88, 0.48, 13.13], [-5.95, 3.01, 13.23], [-4.45, 5.32, 13.28], [-4.48, -1.27, 13.28], [-5.95, -2.34, 13.4], [-5.95, 5.15, 14.14], [-5.95, -0.66, 14.15], [-8.0, 1.35, 14.24], [-9.86, 1.35, 14.24], [-8.93, 2.88, 14.47], [-8.93, 0.07, 15.09], [-7.46, 2.5, 15.48], [-10.4, 2.5, 15.48], [-5.95, 3.37, 15.52], [-4.47, 4.93, 15.69], [-4.47, -1.67, 15.69], [-5.95, -0.11, 15.86], [-10.4, 0.77, 15.9], [-7.46, 0.77, 15.9], [-8.93, 3.19, 16.29], [-8.93, 0.38, 16.91], [-9.86, 1.92, 17.14], [-8.0, 1.92, 17.14], [-5.95, 3.92, 17.23], [-5.95, -1.89, 17.24], [-2.98, -0.99, 17.98], [-4.48, 4.53, 18.1], [-7.43, 4.53, 18.1], [-5.95, 0.25, 18.15], [-6.88, 2.78, 18.25], [-5.03, 2.78, 18.25], [-5.03, 5.45, 19.52], [-3.9, -1.15, 19.52], [-8.93, 1.38, 19.62], [-7.43, 3.69, 19.67], [-4.48, 3.69, 19.67], [-5.95, 2.62, 19.79], [-8.93, 3.51, 20.55], [-5.95, 4.29, 20.54], [-5.02, -0.26, 20.63], [-0.93, -0.28, 20.61], [-5.95, 1.27, 20.87], [-5.95, -1.55, 21.46], [-10.44, 0.9, 21.86], [-7.43, 0.89, 21.87], [-8.94, 1.79, 21.88], [-7.43, 3.36, 22.19], [-7.46, -3.22, 22.18], [-5.96, 4.95, 22.19], [-4.43, 5.74, 22.27], [-4.49, -0.84, 22.29], [-5.96, 1.54, 22.72], [-5.97, -1.26, 23.3], [-6.9, 0.26, 23.49], [-11.02, 0.3, 23.5], [-8.97, 2.26, 23.62], [-5.98, 2.94, 23.9], [-8.95, 3.87, 24.25], [-7.56, 2.75, 24.55], [-10.37, 2.79, 24.57], [-5.56, 5.27, 24.49], [-9.85, 1.05, 24.54], [-8.16, 1.01, 24.46], [-2.13, 2.18, 6.86], [-3.83, 2.18, 6.87], [-2.95, 4.42, 7.01], [-4.35, 0.4, 6.91], [-1.6, 0.41, 6.91], [-14.89, -0.61, 7.15], [-14.89, -6.31, 7.44], [-2.98, 1.0, 7.79], [-13.98, -3.61, 7.84], [-15.8, -3.61, 7.84], [-14.88, -2.07, 8.08], [-14.89, -4.88, 8.66], [-13.43, -2.5, 9.12], [-16.33, -2.5, 9.12], [-2.98, 4.87, 9.25], [-16.4, -0.09, 9.21], [-13.37, -0.09, 9.21], [-2.98, 1.47, 9.55], [-1.47, 2.37, 9.51], [-4.49, 2.37, 9.51], [-14.89, -1.79, 9.93], [-14.89, -4.62, 10.5], [-15.8, -3.07, 10.77], [-13.97, -3.07, 10.77], [-2.98, 5.56, 10.85], [-14.89, -0.21, 10.81], [-14.89, -5.96, 11.59], [-16.39, -0.43, 11.71], [-13.38, -0.43, 11.71], [-2.98, 1.88, 11.76], [-3.9, 4.41, 11.86], [-2.05, 4.41, 11.86], [-5.03, 0.48, 13.13], [-0.93, 0.48, 13.13], [-14.89, -3.58, 13.23], [-13.38, -1.27, 13.28], [-16.39, -1.27, 13.28], [-2.98, 4.25, 13.4], [-14.89, -1.45, 14.14], [-2.98, 5.94, 14.15], [-2.05, 1.35, 14.24], [-3.9, 1.35, 14.24], [-2.98, 2.88, 14.47], [-2.98, 0.07, 15.09], [-1.51, 2.5, 15.48], [-4.45, 2.5, 15.48], [-14.89, -3.23, 15.52], [-13.4, -1.67, 15.69], [-16.37, -1.67, 15.69], [-2.98, 6.49, 15.86], [-4.45, 0.77, 15.9], [-1.51, 0.77, 15.9], [-2.98, 3.19, 16.29], [-2.98, 0.38, 16.91], [-3.9, 1.92, 17.14], [-2.05, 1.92, 17.14], [-14.89, -2.68, 17.23], [-2.98, 4.71, 17.24], [-14.89, -0.99, 17.98], [-13.42, -2.06, 18.1], [-16.36, -2.06, 18.1], [-14.89, -6.35, 18.15], [-15.81, -3.82, 18.25], [-13.96, -3.82, 18.25], [-13.96, -1.15, 19.52], [-15.81, -1.15, 19.52], [-2.98, 1.38, 19.62], [-16.36, -2.9, 19.67], [-13.42, -2.9, 19.67], [-14.89, -3.97, 19.79], [-2.97, 3.49, 20.57], [-14.89, -2.31, 20.52], [-16.95, -0.29, 20.61], [-12.83, -0.26, 20.61], [-14.89, -5.34, 20.85], [-2.99, 5.03, 21.45], [-4.48, 0.9, 21.9], [-1.47, 0.88, 21.86], [-2.96, 1.78, 21.9], [-16.39, -3.23, 22.25], [-4.49, 3.32, 22.2], [-14.88, -1.61, 22.16], [-13.36, -0.82, 22.25], [-16.41, -0.87, 22.26], [-14.89, -5.07, 22.67], [-2.98, 5.32, 23.32], [-0.91, 0.27, 23.51], [-5.03, 0.27, 23.54], [-2.99, 2.26, 23.7], [-14.87, -3.7, 23.84], [-3.06, 3.88, 24.37], [-1.54, 2.77, 24.62], [-4.39, 2.82, 24.63], [-14.25, -1.33, 24.54], [-3.84, 1.06, 24.64], [-2.12, 1.06, 24.61], [-11.06, -4.42, 6.86], [-12.76, -4.42, 6.87], [-11.89, -2.18, 7.01], [-16.26, 0.4, 6.91], [-13.51, 0.41, 6.91], [-8.93, -0.61, 7.15], [-11.91, 0.29, 7.44], [-14.89, 1.0, 7.79], [-11.0, 2.99, 7.84], [-9.84, -3.61, 7.84], [-8.93, -2.07, 8.08], [-11.91, 1.72, 8.66], [-7.48, -2.5, 9.12], [-10.38, -2.5, 9.12], [-11.91, -1.73, 9.25], [-10.45, -0.09, 9.21], [-7.42, -0.09, 9.21], [-11.91, -5.12, 9.55], [-10.4, -4.23, 9.51], [-13.42, -4.23, 9.51], [-8.93, -1.79, 9.93], [-11.91, 1.98, 10.5], [-9.85, -3.07, 10.77], [-8.01, -3.07, 10.77], [-11.91, -1.04, 10.85], [-8.93, -0.21, 10.81], [-11.91, 0.64, 11.59], [-10.44, -0.43, 11.71], [-7.43, -0.43, 11.71], [-11.91, -4.72, 11.76], [-12.84, -2.19, 11.86], [-10.98, -2.19, 11.86], [-13.96, -6.11, 13.13], [-12.84, 0.48, 13.13], [-8.93, -3.58, 13.23], [-7.43, -1.27, 13.28], [-10.44, -1.27, 13.28], [-11.91, -2.34, 13.4], [-8.93, -1.45, 14.14], [-11.91, -0.66, 14.15], [-13.96, 1.35, 14.24], [-12.84, -5.25, 14.24], [-11.91, -3.72, 14.47], [-14.89, 0.07, 15.09], [-10.44, -4.1, 15.48], [-13.38, -4.1, 15.48], [-8.93, -3.23, 15.52], [-7.44, -1.67, 15.69], [-10.42, -1.67, 15.69], [-11.91, -0.11, 15.86], [-13.38, -5.83, 15.9], [-13.42, 0.77, 15.9], [-11.91, -3.41, 16.29], [-14.89, 0.38, 16.91], [-12.84, -4.68, 17.14], [-10.98, -4.68, 17.14], [-8.93, -2.68, 17.23], [-11.91, -1.89, 17.24], [-8.93, -0.99, 17.98], [-7.46, -2.06, 18.1], [-10.4, -2.06, 18.1], [-11.91, 0.25, 18.15], [-9.86, -3.82, 18.25], [-10.98, 2.78, 18.25], [-8.0, -1.15, 19.52], [-9.86, -1.15, 19.52], [-11.91, -5.21, 19.62], [-10.4, -2.9, 19.67], [-7.46, -2.9, 19.67], [-11.91, 2.62, 19.79], [-11.91, -3.08, 20.54], [-8.94, -2.3, 20.54], [-10.99, -0.26, 20.61], [-6.88, -0.26, 20.62], [-11.91, 1.28, 20.86], [-11.91, -1.54, 21.46], [-13.42, -5.73, 21.83], [-13.38, 0.9, 21.84], [-11.92, -4.83, 21.84], [-10.42, -3.26, 22.14], [-13.45, -3.29, 22.06], [-8.94, -1.66, 22.24], [-7.42, -0.85, 22.26], [-10.45, -0.82, 22.25], [-11.92, 1.57, 22.71], [-11.91, -1.23, 23.28], [-12.82, 0.32, 23.5], [-16.94, 0.26, 23.46], [-11.92, -4.32, 23.58], [-8.96, -3.57, 23.85], [-11.92, -2.66, 24.33], [-10.56, -3.74, 24.52], [-13.29, -3.57, 24.38], [-9.66, -1.37, 24.62], [-12.62, -5.68, 24.29], [-13.99, 1.12, 24.58], [-6.07, -2.72, 50.78], [-7.55, 0.58, 50.33], [-4.51, 1.94, 49.1], [-3.54, -1.58, 48.84], [-6.21, -0.74, 48.17], [-7.66, 2.45, 48.17], [-1.45, 3.27, 47.61], [-0.51, -0.27, 47.28], [-6.27, 1.16, 46.08], [-4.74, -2.13, 45.43], [-3.25, 2.47, 44.52], [-1.74, -0.83, 43.83], [-7.51, 0.61, 42.75], [-6.56, -2.91, 42.36], [-3.3, 4.44, 41.74], [-1.79, 1.14, 41.75], [-4.48, 1.9, 41.13], [-3.53, -1.63, 40.74], [-0.38, -0.19, 39.66], [-1.84, 3.12, 38.97], [-6.3, 1.11, 38.06], [-4.79, -2.18, 37.38], [-1.63, -0.74, 36.29], [-3.66, 2.34, 35.91], [-6.35, 3.09, 35.29], [-4.84, -0.22, 35.3], [-7.53, 0.54, 34.68], [-6.58, -2.98, 34.29], [-3.43, -1.54, 33.2], [-4.89, 1.77, 32.52], [-0.42, -0.24, 31.61], [-1.93, 3.22, 30.99], [-7.69, 4.31, 29.93], [-6.58, 0.84, 29.65], [-9.19, 1.25, 28.61], [-7.92, -1.62, 28.78], [-1.94, -0.7, 28.39], [-3.69, 2.5, 27.63], [-9.02, 3.34, 26.66], [-6.22, 0.31, 26.25], [-15.01, -2.72, 50.78], [-13.51, -6.01, 50.33], [-10.46, -4.65, 49.1], [-12.47, -1.58, 48.84], [-15.15, -0.74, 48.17], [-13.61, -4.14, 48.17], [-7.4, -3.32, 47.61], [-9.45, -0.27, 47.28], [-12.23, -5.44, 46.08], [-13.68, -2.13, 45.43], [-9.21, -4.13, 44.52], [-10.67, -0.83, 43.83], [-13.46, -5.99, 42.75], [-15.5, -2.91, 42.36], [-9.25, -2.15, 41.74], [-10.72, 1.14, 41.75], [-10.43, -4.7, 41.13], [-12.47, -1.63, 40.74], [-9.31, -0.19, 39.66], [-7.79, -3.48, 38.97], [-12.26, -5.48, 38.06], [-13.72, -2.18, 37.38], [-10.56, -0.74, 36.29], [-9.61, -4.26, 35.91], [-12.3, -3.51, 35.29], [-13.77, -0.22, 35.3], [-13.48, -6.05, 34.68], [-15.52, -2.98, 34.29], [-12.37, -1.54, 33.2], [-10.84, -4.83, 32.52], [-9.35, -0.24, 31.61], [-10.83, 2.85, 30.6], [-13.63, -2.06, 29.71], [-12.71, -5.56, 29.4], [-15.53, -4.78, 29.02], [-17.06, -1.43, 28.89], [-10.38, -1.07, 27.74], [-12.37, 1.94, 27.08], [-15.7, -2.65, 26.78], [-14.47, -5.98, 26.29]], "largest_force_eV_per_A": 0.084}, "notes_on_the_results": {"warnings": ["Alone, the slab of MgB₇ has states deep in its gap, as a face that isn't fully reconstructed does. Its bare levels, the dipole and the work may therefore be far from a real surface's, and so may the line-up where the crystals hardly bond.", "The joined cell has next to no gap in r²SCAN, so the offsets depend on how the states there are filled.", "The joined cell has rearranged, moving an atom of Ba in Ba₂ZnBi₂ by 1.7 Å, and another search could end elsewhere."]}, "run_times": ["structure search with the learned potential PET-MAD and D3 (368 atoms): 940 s on 16 vCPUs (Intel Xeon).", "r²SCAN+rVV10 potentials and edges of a bulk crystal in our DFT code, 2 runs (10 to 32 atoms): 11 to 13 s each on 16 vCPUs (AMD EPYC, Intel Xeon).", "HSE06 band edges of a bulk crystal in our DFT code, 2 runs (10 to 32 atoms): 21 to 22 s each on 16 vCPUs (AMD EPYC, Intel Xeon).", "r²SCAN+rVV10 relaxation of a slab in our DFT code, 3 runs (80 to 368 atoms): 137 to 3,780 s each on 16 vCPUs (AMD EPYC, Intel Xeon).", "r²SCAN+rVV10 single point of a slab in our DFT code (368 atoms): 462 s on 60 vCPUs (Intel Xeon).", "r²SCAN+rVV10 single point of a slab in our DFT code, 2 runs (80 to 288 atoms): 128 to 169 s each on 16 vCPUs (Intel Xeon)."]}